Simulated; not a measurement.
{"film": "amorphous Ga₂O₃", "defect": "one Cl in place of an O", "series": "Cl atoms in place of O in amorphous Ga₂O₃, from site to site", "method": "Plane-wave PAW DFT in our DFT code, at the one k-point (¼, ¼, ¼) and at the film's own fixed lattice. r²SCAN found the structures, with the middle of a smooth cutoff at 330 eV in the searches and then at 540 eV. HSE06, DD-PBE0 and HISS are single points at those structures, at 510 eV. DD-PBE0 has 1/ε∞ = 0.307 of exact exchange, by the film's calculated ε∞, and HISS is a double range-separated hybrid. An even number of electrons was relaxed without spin, and then tested for a lower magnetic state in r²SCAN, but not in the hybrids. \"HSE06, relaxed\" is no single point, but has each structure converged again in HSE06. At each charge DFT relaxed starting structures about the site. Where a first round of those gave a form of the wanted sort, with an even number of electrons, a learned potential proposed more. The lowest form of that sort was taken, which needn't be the lowest in the cell. Where hops were searched, it then settled, step by step, into any lower minimum that it reaches with its charge kept, either over less than 0.2 eV or, if that minimum is no hop away, by a way no higher than its lowest hop. The film wasn't annealed about it. At +1 it's the ion Cl⁻ at the chosen O's site, or within 2.5 Å of it. At −1, r²SCAN searched for a form that traps two further electrons on metals, of which one lies within 4.2 Å of that site or of the ion. Where there is none, or the level (+1/−1) lies over the conduction edge, it's a shallow donor as far as this search shows, and any such trap is at most metastable. Its starts had the ion at or beside its site, so that form and level are for an ion that has had no time to diffuse away. Parting into a neutral vacancy and a distant ion is often lower, and is estimated apart, where both were calculated. That adds the vacancy's formation energy to that of the added ion that is its cell's lowest in r²SCAN, with no interaction or barrier. Charge 0 wasn't searched, since all three traps of one electron that we tested gave it to the band in a larger cell. A hop moves the defect by over 1.5 Å, or changes which anions are bonded to each other. It keeps its charge all the way, and in r²SCAN has a barrier back of at least 0.15 eV. Ways on which the charge leaves for a band weren't aimed at, and don't count. A move of under 2.5 Å counts only if the ion both loses a metal and gains one. Changing places with an O was hardly searched. A hop may only cross the void that it's in, and leaving that can take several times as much, so the lowest doesn't show how mobile it is. Its hops were aimed at places between the film's atoms. Most leave its own site vacant, though an O may move in. Those by way of a second vacancy, which may be far lower, weren't searched. A hop's barrier is r²SCAN's highest saddle over the start, with no zero-point energy or correction for images. Where it has several, those within 0.1 eV of that one were tested too, and some lower ones, as where its prefactor is large. Its rate adds the waiting time over any of them that lengthens the wait by a quarter or more in some method. An untested one may still be the slowest. A rate is along that one way, and counts no time in any minimum but the start. A hop's end may fall further. A single hop may be undone, so these aren't the activation energies of diffusion. Climbing-image nudged elastic bands (NEBs) ran towards the likeliest neighbouring minima. A saddle was sought at each hump, and any that converged was relaxed down both sides, until saddles, or NEBs with no hump, joined the two ends, or a few rounds had run. The lowest hops found are given, with each sort of end in turn. Rates are from harmonic transition-state theory with quantum modes and no thermal expansion, times Skodje and Truhlar's tunnelling factor for a parabolic barrier. A prefactor is one saddle's rate divided by exp(−barrier/kT), so it includes the zero-point energy, which the barrier leaves out. Every method's rate has r²SCAN's prefactor, in which any other mode within 15 cm⁻¹ of zero counts as 15. The modes are the whole cell's, at the lower cutoff. Structures and charges are r²SCAN's. A way that was still unjoined after a few rounds of NEBs was dropped, unless those put it under every joined hop, in which case more were run. In, Ga and Zn count as bonded to O, F or N within 2.65, 2.35 and 2.5 Å, and to Cl within 0.35 more. Two anions are bonded within 2.1 Å, or 2.3 with Cl. A metal's count of O leaves out an added O₂. Its bond to O is broken or made if it passes that length by 0.15 Å on both sides.", "film's_making": "The film is modelled by 8 cubic, periodic and stoichiometric cells of 180 atoms, with no surface and no hydrogen of their own. A learned potential cooled each from a melt, at 10 K/ps from 1,900 to 700 K, at no pressure. r²SCAN relaxed the cells to zero pressure, though a cube keeps a shear stress of about 1 GPa, and aged them: it put a vacancy (neutral, and +2) or a proton at each O, or a hydride beside each metal atom, relaxed, undid that and relaxed again, and kept any form that was over 0.04 eV lower with no O–O or metal–metal bond. A wider search can still find lower ones. A sputtered or ALD film isn't made so, and its structure may differ.", "known_errors": "At 14 sites of seven such defects in two compositions, r²SCAN's search was repeated with about twice the starts and paths. Two, of F and Cl in an O's place, found lower starts and hadn't ended. Of the others' 14 lowest barriers, eight stayed within 0.05 eV, and six fell, by 3 to 23%, so a lower hop is often missed. Converged again in cells four times as large, in r²SCAN at the lower cutoff, 13 barriers moved by 0.06 eV (root mean square; 4% of their mean), and one of them by about 20%. Another, which moves 26 atoms, didn't converge there. At the same structures, 94 r²SCAN barriers, none of them O₂'s, differed in VASP by 0.05 eV (root mean square; 4% of their mean), and the oxide ion's by 9%. Against the RPA at the same structures, 131 barriers of F, Cl, N₂ and the oxide ion differed by 8% in r²SCAN, 4% in HSE06, 5% in DD-PBE0 and 14% in HISS (root mean squares, over their mean of 1.3 eV). These defects' prefactors weren't tested, and nor was the harmonic approximation.", "lab_check": "We know of no measured barrier or rate that is surely this defect's, so these values are unchecked.", "cell": {"atoms": "Ga72 O108", "side_Å": 12.82, "film's_density_g/cm³": 5.26}, "site": "cell 4, site 93 (Ga4), an O that was chosen at random, apart from its cell's others", "charges": [{"charge": "+1", "start": {"it_is": "a chloride ion", "its_anions": [{"atom": "Cl", "its_metals_(and_how_many_O_each_has)": "Ga at 2.37 Å (3 O), Ga at 2.66 Å (4 O), Ga at 2.68 Å (4 O)", "Bader_charge_e": -0.67}]}, "search": "18 relaxations at neighbouring places, 9 NEBs and 9 saddles, some of which may be the same", "hops": [{"hop": "Cl moves to another place", "its_move_Å": 2.71, "its_metals": {"kept": "Ga", "lost": "Ga2", "gained": "Ga"}, "from_its_site_at_the_start_and_the_end_Å": [1.1, 3.1], "an_O_ends_within_1_Å_of_where_it_was": false, "saddles_on_the_way": 2, "film's_change": {"furthest_move": "Cl by 2.71 Å", "move_over_0.5_Å": "1 Cl, 3 O and 2 Ga", "bonds_broken": "4 Ga–O", "bonds_made": "2 Ga–O"}, "saddle": {"its_unstable_mode_moves_most": "O", "its_anions": [{"atom": "Cl", "its_metals_(and_how_many_O_each_has)": "Ga at 2.29 Å (3 O)", "Bader_charge_e": -0.66}], "moving_O's_metals": "Ga at 1.83 Å (3 O), Ga at 1.86 Å (4 O), Ga at 2.33 Å (5 O)", "atoms_within_3.5_Å_of_the_moving_O_xyz": "O 0.00 0.00 0.00; Ga -0.68 -0.33 -1.67; Ga -0.80 -0.89 1.42; Ga 0.01 2.32 0.17; O 0.84 1.71 -1.48; Ga 2.21 0.87 -0.49; O 0.05 0.03 2.72; O 2.70 -0.23 0.91; Cl -1.36 -2.39 -0.91; O -1.13 2.25 1.56; O -1.57 1.12 -2.35; O 1.81 2.33 1.08; O -2.60 -0.70 1.74; O -0.81 -2.77 1.82; O -0.20 -1.23 -3.23", "imaginary_wavenumber_cm⁻¹": 90}, "end": {"it_is": "a chloride ion", "its_anions": [{"atom": "Cl", "its_metals_(and_how_many_O_each_has)": "Ga at 2.23 Å (3 O), Ga at 2.56 Å (4 O)", "Bader_charge_e": -0.63}]}, "end_over_the_start_eV": {"r²SCAN": 1.36, "HSE06": 1.38, "DD-PBE0": 1.41, "HISS": 1.43, "HSE06, relaxed": 1.38}, "barrier_eV": {"r²SCAN": 1.76, "HSE06": 1.83, "DD-PBE0": 1.9, "HISS": 2.02, "HSE06, relaxed": 1.84}, "barrier's_range_across_methods": {"eV": 0.26, "percent_of_their_mean": 14}, "zero-point_change_eV": -0.05, "rates": {"100 °C": {"prefactor_THz": 160.0, "log10_of_the_rate_per_second": {"r²SCAN": -9.6, "HSE06": -10.5, "DD-PBE0": -11.4, "HISS": -13.1, "HSE06, relaxed": -10.6}, "range_in_decades": 3.6}, "250 °C": {"prefactor_THz": 140.0, "log10_of_the_rate_per_second": {"r²SCAN": -2.8, "HSE06": -3.5, "DD-PBE0": -4.1, "HISS": -5.4, "HSE06, relaxed": -3.6}, "range_in_decades": 2.5}, "400 °C": {"prefactor_THz": 130.0, "log10_of_the_rate_per_second": {"r²SCAN": 0.9, "HSE06": 0.4, "DD-PBE0": -0.1, "HISS": -1.0, "HSE06, relaxed": 0.3}, "range_in_decades": 2.0}}}], "barriers_of_the_other_hops_that_were_found,_in_r²SCAN_at_the_lower_cutoff_eV": [1.92, 1.94], "notes": ["r²SCAN's search also met a minimum 0.53 eV under the start, with the defect 3.7 Å away and 17 of the atoms moved by over 0.5 Å. That may be a gain of the film's own."]}], "note_on_the_runs": "A run of rough relaxations has up to four, with the time of all and the steps of the longest.", "run_times": ["rough r²SCAN relaxations of a search, in our DFT code, 5 runs (180 atoms): 1,054 to 2,136 s each on 4 vCPUs (AMD EPYC, Intel Xeon).", "rough r²SCAN bands, with their saddles and descents, in our DFT code, 9 runs (180 atoms): 308 to 3,263 s each on 4 vCPUs (AMD EPYC, AMD EPYC 9755, Intel Xeon).", "r²SCAN saddle search and single point, in our DFT code (180 atoms): 605 s on 8 vCPUs (Intel Xeon).", "single points in HSE06, DD-PBE0, HISS, with the search for lower states, in our DFT code, 2 runs (180 atoms): 38 to 69 s each on one H100.", "HSE06 saddle search and single point, in our DFT code (180 atoms): 27 s on one H100.", "r²SCAN relaxation and single point, in our DFT code (180 atoms): 239 s on 8 vCPUs (AMD EPYC 9755).", "HSE06 relaxation and single point, in our DFT code (180 atoms): 21 s on one H100.", "the whole cell's rough r²SCAN force constants, by finite differences, in our DFT code, 2 runs (180 atoms): 177 to 189 s each on one H100."]}